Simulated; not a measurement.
{"formula": "RbAg2TaS4", "space_group": "Ama2", "property": "orbital make-up of the electronic states", "method": {"name": "r²SCAN+rVV10, with Löwdin's projections of the states", "program": "our DFT code", "known_error": "In our tests on 61 crystals, our DFT code and VASP agreed within 0.05 eV on a centre and 1 point on a share nine times in ten, but another choice of orbitals often changes a share by 10 to 60% of itself, and typically moves a centre by 0.1 eV, or by 0.3 for an early metal's d and 0.7 for a metal's p."}, "notes": ["Our DFT code projects the states on free atoms' orbitals, made orthogonal by Löwdin's method, and our own script averages over energy, so counts and shares are approximate.", "A shell's centre is the mean energy of the middle 80% of its filled states, over all its element's atoms, and its marks are the means around their 10% and 90% points. Its count includes its share of the bonds, so a formally empty shell has one too.", "Energies are from the valence-band top, and states are counted down to −12 eV, or −17 for Rb 4p, Ta 5d and S 3p. A shell may have gaps between its marks, so its centre is a mean and needn't be a level. Weight in a distant band can pull a mark far out, and the centre too.", "The shares of the highest filled and the lowest empty state are means over any states that are degenerate with them. Those within 0.3 eV can differ, since a flatter band nearby can outweigh that state.", "The rest of the states lies in shells that aren't named, such as most elements' outer s, or in no orbital, as between the atoms. Most metals' empty p shells aren't projected on, so their neighbours' counts and shares take in part of that weight.", "These states are calculated without spin–orbit coupling, which would split Rb 4p and Ta 5d.", "The remaining notes are on the crystal's structure and ground state.", "r²SCAN+rVV10 puts Cu's and Ag's filled d levels too high, so such a compound's gap is typically 0.6 to 1.1 eV too narrow, and can close."], "structure": {"cell": {"a": 7.678, "b": 19.075, "c": 5.926}, "sites": [["Rb", "4b", 0.25, 0.1765, 0], ["Ag", "4a", 0, 0, 0.3195], ["Ag", "4b", 0.25, 0.3829, 0.2496], ["Ta", "4b", 0.25, 0.3822, 0.7485], ["S", "4b", 0.25, 0.2841, 0.5316], ["S", "4b", 0.25, 0.4834, 0.5287], ["S", "8c", 0.0016, 0.3778, 0.9695]], "relaxed_in": "r²SCAN+rVV10", "starting_structure": "a guess, made by putting other elements into another crystal's structure, and relaxing or resizing it with learned potentials"}, "values": {"filled_shells": {"Rb 4p": {"electrons_per_atom": 6.0, "centre_eV": -10.77, "lower_mark_eV": -10.8, "upper_mark_eV": -10.7}, "Ag 4d": {"electrons_per_atom": 9.7, "centre_eV": -3.61, "lower_mark_eV": -4.9, "upper_mark_eV": -1.6}, "Ta 5d": {"electrons_per_atom": 3.8, "centre_eV": null, "lower_mark_eV": null, "upper_mark_eV": -1.8}, "S 3p": {"electrons_per_atom": 4.7, "centre_eV": -2.66, "lower_mark_eV": -4.8, "upper_mark_eV": -0.5}}, "shares_within_0.3_eV_of_the_valence_band_top_percent": {"S 3p": 72, "Ag 4d": 25, "Ta 5d": 1, "the rest": 3}, "shares_within_0.3_eV_of_the_conduction_band_bottom_percent": {"Ta 5d": 52, "S 3p": 27, "Ag 4d": 3, "the rest": 18}, "shares_of_the_highest_filled_state_percent": {"S 3p": 72, "Ag 4d": 25, "Ta 5d": 1, "the rest": 2}, "shares_of_the_lowest_empty_state_percent": {"Ta 5d": 52, "S 3p": 26, "Ag 4d": 4, "the rest": 19}}, "ground_state": {"method": "r²SCAN+rVV10", "program": "our DFT code", "energy_above_hull_meV_per_atom": 13, "magnetic_order": "none"}, "notes_on_the_results": {"notes": ["Part of Ta 5d lies far down, among the s bands, which pull its lower mark down to −9.2 eV, and can pull its centre too, which comes out at −3.35 eV, so neither is given as a value.", "The highest energy at which Rb 4p holds most of the states is −10.68 eV, and the next band begins 5.20 eV above that."]}, "run_times": {"this_property": ["Our DFT code, r²SCAN+rVV10 single point with density of states (16 atoms, 100 k-points, 800-point k-mesh for the density of states): 1.7 min on 16 vCPUs (Intel Xeon)."]}}